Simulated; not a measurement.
{"material": "P-4m2 InGaSb₂(100) [zincblende (110)] on R-3 CaPtF₆(01-12)", "family": "junctions of semiconductors and insulators", "design": {"substrate": "CaPtF6", "film": "InGaSb2", "fit": 1}, "method": "One abrupt interface between two stoichiometric slabs in vacuum, at 0 K, with the film strained to the substrate. Indices are on the axes of each space group's standard setting. Each crystal was relaxed beforehand in r²SCAN+rVV10 in VASP. The learned potential PET-MAD ranked its faces and endings, and with D3 chose the arrangement, and but for magnetic metals and some other magnets set the film's thinning and inner displacements and each slab's far face, which DFT holds as they are. r²SCAN+rVV10 in our DFT code (PAW, 480 eV, dipole correction) relaxed up to 6 Å on each side of the interface, and the same atoms of each slab alone, for up to three pairs of endings. The values are those of the pair with the highest work of separation less the cost of its two cuts, which is the potential's less what the bare slabs gain in DFT. Band edges are those of the unstrained bulk crystals in HSE06, plus any spin–orbit shift from r²SCAN in VASP, lined up by the atoms' potentials in each slab's middle, and followed to the interface along any field there.", "check_against_measurements": {"summary": "The valence offsets were compared with published measurements on 103 pairs, whatever face was measured, and the conduction offsets on 40, many of them derived from measured gaps. They were 0.91 and 0.93 eV off (root mean square). Half of the valence offsets were within 0.38 eV, but 19 missed by over 1 eV, and the worst by 3.9 eV. Sorted afterwards, those with a face that is said to be made neutral by a partly filled plane, or with a warning of a field, did no better than predicting no change, and those with a gap of over 6 eV were about 1.2 eV off. The work and the dipole are unchecked. About a fifth of the library was added after this comparison: most of its magnets, ordered alloys and semimetals, every crystal of over 24 atoms, and those with Pr, Nd or a noble gas.", "properties": {"valence offset": {"bar": "missed, with a mean error in a change of 0.92 eV, against a bar of 0.35 and 1.76 for predicting no change", "least_change_taken_as_resolved": "0.95 eV"}, "conduction offset": {"bar": "missed, with a mean error in a change of 0.70 eV, against a bar of 0.35 and 1.42 for predicting no change", "least_change_taken_as_resolved": "0.95 eV"}}}, "known_limit": "Our DFT code often warns that a k-mesh, which is shifted off Γ, lacks the crystal's symmetry. For 107 bulk crystals with that warning, the HSE06 gaps were within 0.1 eV of VASP's. Its effect on the slabs is untested.", "warnings": ["Under this face, InGaSb₂'s ordered cell has planes with unlike shares of In and Ga, where a random alloy's are alike. So its bare levels and the values belong to this ordering and ending, and needn't be the alloy's.", "InGaSb₂ is a small ordered cell, which stands for a crystal whose mixed atoms are usually disordered. Its gap and band edges may differ from a random one's by a few tenths of an eV.", "Nothing tests how far the two crystals would react in time, or whether this interface could be grown. Other faces, endings or oxygen contents can give very different values."], "caution": "Some of these results are doubtful; see the notes after them.", "substrate": {"formula": "CaPtF6", "space_group": "R-3", "lattice_lengths_A": [5.068, 5.068, 14.946], "face": "(01-12)", "cells_in_the_ending": 1, "outer_planes_before_relaxing": "F, F₂ at 1.1 Å, CaPt at 1.7 Å, F₂ at 2.4 Å", "on_the_relaxed_bare_face": "each element's outermost atom lies at a depth of 0.0 Å for F, 1.7 Å for Pt and 1.7 Å for Ca", "hse06_gap_eV": 4.65, "r2scan_rvv10_gap_without_spin_orbit_coupling_eV": 3.16, "spin_orbit_coupling_included": true, "bare_ionisation_energy_eV": 9.43, "bare_electron_affinity_eV": 4.78}, "film": {"formula": "InGaSb2", "space_group": "P-4m2", "lattice_lengths_A": [4.445, 4.445, 6.388], "face": "(100)", "cells_in_the_ending": 1, "outer_planes_before_relaxing": "GaSb, InSb at 2.2 Å", "on_the_relaxed_bare_face": "each element's outermost atom lies at a depth of 0.0 Å for Sb, 0.9 Å for Ga and 2.4 Å for In", "note": "The lattice lengths are the unstrained crystal's, and the bare levels the strained film's.", "hse06_gap_eV": 0.11, "r2scan_rvv10_gap_without_spin_orbit_coupling_eV": 0.06, "spin_orbit_coupling_included": true, "bare_ionisation_energy_eV": 4.62, "bare_electron_affinity_eV": 4.51}, "fit": "4 cells of InGaSb₂(100) on 4 of CaPtF₆(01-12), with [011] along [20-2-1], in 117.1 Å² and 240 atoms; the film is strained by +4.7% and −1.5% in the plane and −0.9% along its normal", "values": {"valence_offset_eV": 3.99, "conduction_offset_eV": -0.55, "work_of_separation_J_per_m2": 0.66, "shortest_distance_across_A": 1.92, "interface_dipole_eV": -0.82, "alignment": "straddling (type I), with the lower conduction edge in InGaSb₂ and the higher valence edge in InGaSb₂"}, "standard_errors": {}, "definitions": {"valence_offset_eV": "The film's valence edge less the substrate's.", "conduction_offset_eV": "The film's conduction edge less the substrate's.", "work_of_separation_J_per_m2": "The energy to part the interface into two relaxed slabs, with the film still strained.", "shortest_distance_across_A": "The shortest distance between an atom of the substrate and one of the film.", "interface_dipole_eV": "How far joining raises the film's levels against the substrate's, from where a common vacuum level puts them."}, "search": ["the learned potential PET-MAD, with D3's dispersion, relaxed 32 placings of 2 pairs of endings, and has a work of separation of 0.66 J/m² for this one", "CaPtF₆ ends, before relaxing and in one cell of its face, in F, F₂ at 1.1 Å, CaPt at 1.7 Å, F₂ at 2.4 Å", "InGaSb₂ ends, before relaxing and in one cell of its face, in GaSb, InSb at 2.2 Å", "InGaSb₂'s indices are on its ordered cell's axes, and its (100) is the (110) face of its parent zincblende"], "other_endings": ["in the same DFT with InGaSb₂ ending in InSb, GaSb at 2.2 Å, which ranks 0.16 J/m² behind: valence offset +4.17 eV, conduction offset −0.37 eV, dipole −0.77 eV and work of separation 0.50 J/m², with a bare ionisation energy of 4.49 eV for InGaSb₂ and Sb–F nearest across (its joined cell's furthest atom, of F, moved 3.47 Å; less sure, for charge in r²SCAN's own bands, a rearranged joined cell and the start of a reaction or of mixing)"], "bonding": "shortest distance across 1.92 Å (Ga–F, the film's atom first); contacts within 1.17 times their covalent radii and 0.7 Å of both atoms' shortest: Ga–F 1.7 per nm² at 1.92–1.94 Å, Sb–F 1.7 per nm² at 2.13–2.19 Å, In–F 0.9 per nm² at 2.25 Å, Sb–Pt 0.9 per nm² at 2.62 Å, Sb–Ca 0.9 per nm² at 3.53 Å", "structure": {"cell_A": [[5.068, 5.777, 0.0], [-10.135, 11.555, 0.0], [0.0, 0.0, 53.76]], "symbols": "F F F Ca Pt F F F F F F Ca Pt F F F F F F Ca Pt F F F F F F Ca Pt F F F F F F Ca Pt F F F F F F Ca Pt F F F F F F Ca Pt F F F F F F Ca Pt F F F F F F Ca Pt F F F F F F Ca Pt F F F F F F Ca Pt F F F F F F Ca Pt F F F F F F Ca Pt F F F F F F Ca Pt F F F F F F Ca Pt F F F F F F Ca Pt F F F F F F Ca Pt F F F F F F Ca Pt F F F F F F Ca Pt F F F F F F Ca Pt F F F In Sb Ga Sb In Sb Ga Sb In Sb Ga Sb In Sb Ga Sb In Sb Ga Sb In Sb Ga Sb In Sb Ga Sb In Sb Ga Sb In Sb Ga Sb In Sb Ga Sb In Sb Ga Sb In Sb Ga Sb In Sb Ga Sb In Sb Ga Sb In Sb Ga Sb In Sb Ga Sb In Sb Ga Sb In Sb Ga Sb In Sb Ga Sb In Sb Ga Sb", "substrate_atoms": 160, "positions_from_the_learned_potential_A": [[-1.6, 6.0, 6.7], [-4.0, 6.59, 7.77], [-3.18, 9.69, 7.72], [-4.93, 8.46, 8.49], [-2.44, 11.38, 8.36], [-1.72, 7.29, 9.01], [-0.89, 10.38, 8.94], [-3.29, 10.96, 10.1], [-4.18, 8.1, 10.52], [-1.55, 8.74, 11.56], [-0.71, 6.08, 11.6], [-2.53, 10.67, 12.22], [-5.07, 7.78, 12.22], [-4.36, 9.48, 12.84], [-3.5, 6.82, 12.88], [-0.86, 7.44, 13.94], [-1.68, 10.33, 14.29], [-4.1, 10.95, 15.35], [-3.24, 8.29, 15.39], [-5.07, 7.11, 16.01], [-2.53, 10.0, 16.01], [-1.83, 5.93, 16.63], [-0.97, 9.04, 16.67], [-3.39, 9.67, 17.73], [-4.21, 6.78, 18.08], [-1.56, 7.4, 19.13], [-0.71, 10.52, 19.17], [-2.54, 9.35, 19.73], [-5.07, 6.44, 19.79], [-4.26, 8.05, 20.59], [-3.57, 11.22, 20.64], [-0.92, 6.17, 21.52], [-1.91, 9.2, 22.06], [-3.08, 10.19, 24.29], [-2.34, 7.46, 23.96], [-3.96, 6.3, 22.83], [-1.42, 9.2, 23.95], [-0.49, 10.92, 23.98], [0.18, 8.11, 23.66], [-0.94, 9.29, 25.93], [-1.6, 11.77, 6.7], [-4.0, 12.36, 7.77], [-8.25, 9.69, 7.72], [-4.93, 14.24, 8.49], [-7.51, 11.38, 8.36], [-1.72, 13.06, 9.01], [-5.95, 10.38, 8.94], [-8.35, 10.96, 10.1], [-4.18, 13.88, 10.52], [-6.61, 8.74, 11.56], [-0.71, 11.86, 11.6], [-7.6, 10.67, 12.22], [-5.07, 13.55, 12.22], [-4.36, 15.26, 12.84], [-3.5, 12.6, 12.88], [-5.92, 7.44, 13.94], [-6.75, 10.33, 14.29], [-9.17, 10.95, 15.35], [-3.24, 14.07, 15.39], [-5.07, 12.89, 16.01], [-7.6, 10.0, 16.01], [-1.83, 11.7, 16.63], [-6.04, 9.04, 16.67], [-8.46, 9.67, 17.73], [-4.21, 12.55, 18.08], [-1.56, 13.18, 19.13], [-5.78, 10.52, 19.17], [-7.62, 9.35, 19.72], [-5.07, 12.22, 19.79], [-4.27, 13.86, 20.49], [-8.71, 11.19, 20.66], [-0.81, 11.9, 21.54], [-6.76, 9.1, 21.86], [-3.56, 15.46, 23.81], [-2.62, 12.88, 23.51], [-4.31, 11.6, 23.01], [-6.87, 8.84, 23.77], [-6.03, 10.57, 24.07], [-5.09, 8.04, 23.75], [-7.01, 8.61, 25.75], [-6.67, 11.77, 6.7], [-9.07, 12.36, 7.77], [1.88, 3.91, 7.72], [0.14, 2.68, 8.49], [2.62, 5.6, 8.36], [-6.79, 13.06, 9.01], [-5.95, 16.16, 8.94], [1.78, 5.18, 10.1], [0.89, 2.33, 10.52], [-6.61, 14.52, 11.56], [-5.78, 11.86, 11.6], [2.53, 4.89, 12.22], [0.0, 2.0, 12.22], [0.71, 3.7, 12.84], [-8.57, 12.6, 12.88], [-5.92, 13.22, 13.94], [3.39, 4.55, 14.29], [0.97, 5.18, 15.35], [1.83, 2.52, 15.39], [0.0, 1.33, 16.01], [2.53, 4.22, 16.01], [-6.89, 11.7, 16.63], [-6.04, 14.82, 16.67], [1.68, 3.89, 17.73], [0.86, 1.0, 18.08], [-6.63, 13.18, 19.13], [-5.78, 16.29, 19.17], [2.51, 3.54, 19.73], [-0.02, 0.66, 19.78], [0.74, 2.34, 20.45], [1.51, 5.49, 20.61], [-5.93, 11.85, 21.49], [-6.43, 14.73, 21.72], [1.51, 3.8, 22.9], [-7.82, 12.59, 22.97], [-9.7, 11.47, 23.04], [-7.08, 14.31, 23.48], [3.77, 4.52, 23.95], [-5.47, 13.34, 24.02], [-7.76, 13.8, 25.33], [3.46, 6.0, 6.7], [1.07, 6.59, 7.77], [-3.18, 3.91, 7.72], [0.14, 8.46, 8.49], [-2.44, 5.6, 8.36], [3.35, 7.29, 9.01], [-0.89, 4.61, 8.94], [-3.29, 5.18, 10.1], [0.89, 8.1, 10.52], [-1.55, 2.97, 11.56], [4.36, 6.08, 11.6], [-2.53, 4.89, 12.22], [0.0, 7.78, 12.22], [0.71, 9.48, 12.84], [1.56, 6.82, 12.88], [-0.86, 1.67, 13.94], [-1.68, 4.55, 14.29], [-4.1, 5.18, 15.35], [1.83, 8.29, 15.39], [0.0, 7.11, 16.01], [-2.53, 4.22, 16.01], [3.24, 5.93, 16.63], [-0.97, 3.27, 16.67], [-3.39, 3.89, 17.73], [0.86, 6.78, 18.08], [3.5, 7.4, 19.13], [-0.71, 4.74, 19.17], [-2.53, 3.54, 19.73], [-0.02, 6.45, 19.78], [0.73, 8.12, 20.51], [-3.53, 5.47, 20.6], [4.06, 6.13, 21.45], [-1.46, 3.32, 21.84], [-3.06, 4.4, 23.66], [2.59, 7.24, 23.56], [0.87, 6.01, 22.88], [-1.54, 3.16, 23.77], [-0.57, 4.83, 24.13], [-0.04, 1.92, 23.98], [-1.64, 3.02, 25.79], [-0.49, 3.3, 46.31], [0.28, 5.87, 47.06], [1.55, 6.12, 44.72], [2.36, 8.66, 44.68], [-0.92, 3.17, 42.47], [0.1, 5.78, 42.47], [1.6, 6.1, 40.26], [2.41, 8.64, 40.27], [-0.92, 3.17, 38.06], [0.1, 5.78, 38.06], [1.6, 6.1, 35.86], [2.41, 8.64, 35.86], [-0.92, 3.17, 33.66], [0.1, 5.78, 33.66], [1.63, 6.09, 31.5], [2.4, 8.64, 31.45], [-0.77, 3.11, 29.32], [0.01, 5.8, 29.37], [2.06, 5.93, 27.72], [2.18, 8.56, 27.46], [-4.29, 16.3, 46.31], [-8.59, 13.09, 47.06], [-7.32, 13.34, 44.72], [3.63, 4.32, 44.68], [-4.72, 16.17, 42.47], [-8.77, 13.0, 42.47], [-7.27, 13.32, 40.26], [3.68, 4.31, 40.27], [-4.72, 16.17, 38.06], [-8.77, 13.0, 38.06], [-7.27, 13.32, 35.86], [3.68, 4.31, 35.86], [-4.72, 16.17, 33.66], [-8.77, 13.0, 33.66], [-7.25, 13.35, 31.44], [3.73, 4.34, 31.45], [-4.6, 16.24, 29.27], [-8.58, 13.06, 29.15], [-6.76, 13.57, 27.08], [-6.03, 16.15, 26.85], [-3.02, 11.97, 46.31], [-7.33, 8.76, 47.06], [-6.06, 9.01, 44.72], [-5.24, 11.54, 44.68], [-3.46, 11.84, 42.47], [-7.5, 8.66, 42.47], [-6.0, 8.99, 40.26], [-5.19, 11.53, 40.27], [-3.46, 11.84, 38.06], [-7.5, 8.66, 38.06], [-6.0, 8.99, 35.86], [-5.19, 11.53, 35.86], [-3.46, 11.84, 33.66], [-7.5, 8.66, 33.66], [-5.99, 9.0, 31.46], [-5.18, 11.55, 31.44], [-3.56, 11.86, 29.12], [-7.48, 8.65, 29.31], [-5.77, 9.04, 27.25], [-4.93, 11.58, 26.69], [-1.75, 7.64, 46.31], [-0.99, 10.2, 47.06], [0.28, 10.45, 44.72], [-3.97, 7.21, 44.68], [-2.19, 7.5, 42.47], [-1.17, 10.11, 42.47], [0.33, 10.43, 40.26], [-3.92, 7.2, 40.27], [-2.19, 7.5, 38.06], [-1.17, 10.11, 38.06], [0.33, 10.43, 35.86], [-3.92, 7.2, 35.86], [-2.19, 7.5, 33.66], [-1.17, 10.11, 33.66], [0.28, 10.42, 31.44], [-3.92, 7.17, 31.43], [-2.44, 7.39, 29.01], [-1.38, 9.99, 29.38], [0.07, 10.44, 27.22], [-3.94, 7.05, 26.63]], "relaxed_positions_A": [[-1.6, 6.0, 6.7], [-4.0, 6.59, 7.77], [-3.18, 9.69, 7.72], [-4.93, 8.46, 8.49], [-2.44, 11.38, 8.36], [-1.72, 7.29, 9.01], [-0.89, 10.38, 8.94], [-3.29, 10.96, 10.1], [-4.18, 8.1, 10.52], [-1.55, 8.74, 11.56], [-0.71, 6.08, 11.6], [-2.53, 10.67, 12.22], [-5.07, 7.78, 12.22], [-4.36, 9.48, 12.84], [-3.5, 6.82, 12.88], [-0.86, 7.44, 13.94], [-1.68, 10.33, 14.29], [-4.1, 10.95, 15.35], [-3.24, 8.29, 15.39], [-5.07, 7.11, 16.01], [-2.53, 10.0, 16.01], [-1.83, 5.93, 16.63], [-0.97, 9.04, 16.67], [-3.39, 9.67, 17.73], [-4.21, 6.78, 18.08], [-1.56, 7.4, 19.13], [-0.71, 10.52, 19.17], [-2.52, 9.34, 19.84], [-5.07, 6.43, 19.8], [-4.34, 8.09, 20.49], [-3.49, 11.36, 20.45], [-0.89, 6.17, 21.49], [-2.71, 9.56, 21.95], [-3.24, 9.82, 24.55], [-2.26, 7.18, 23.55], [-4.04, 6.09, 22.98], [-1.58, 8.76, 24.55], [-0.86, 10.51, 25.34], [0.05, 7.61, 24.59], [0.62, 9.1, 26.82], [-1.6, 11.77, 6.7], [-4.0, 12.36, 7.77], [-8.25, 9.69, 7.72], [-4.93, 14.24, 8.49], [-7.51, 11.38, 8.36], [-1.72, 13.06, 9.01], [-5.95, 10.38, 8.94], [-8.35, 10.96, 10.1], [-4.18, 13.88, 10.52], [-6.61, 8.74, 11.56], [-0.71, 11.86, 11.6], [-7.6, 10.67, 12.22], [-5.07, 13.55, 12.22], [-4.36, 15.26, 12.84], [-3.5, 12.6, 12.88], [-5.92, 7.44, 13.94], [-6.75, 10.33, 14.29], [-9.17, 10.95, 15.35], [-3.24, 14.07, 15.39], [-5.07, 12.89, 16.01], [-7.6, 10.0, 16.01], [-1.83, 11.7, 16.63], [-6.04, 9.04, 16.67], [-8.46, 9.67, 17.73], [-4.21, 12.55, 18.08], [-1.56, 13.18, 19.13], [-5.78, 10.52, 19.17], [-7.6, 9.33, 19.76], [-5.07, 12.23, 19.78], [-4.35, 13.92, 20.4], [-8.6, 11.24, 20.45], [-0.79, 11.85, 21.56], [-6.83, 8.86, 21.79], [-3.59, 15.46, 23.66], [-2.79, 12.8, 23.55], [-4.02, 11.06, 22.9], [-6.96, 8.73, 23.72], [-6.02, 10.41, 23.87], [-5.26, 7.8, 23.77], [-7.03, 8.64, 25.68], [-6.67, 11.77, 6.7], [-9.07, 12.36, 7.77], [1.88, 3.91, 7.72], [0.14, 2.68, 8.49], [2.62, 5.6, 8.36], [-6.79, 13.06, 9.01], [-5.95, 16.16, 8.94], [1.78, 5.18, 10.1], [0.89, 2.33, 10.52], [-6.61, 14.52, 11.56], [-5.78, 11.86, 11.6], [2.53, 4.89, 12.22], [0.0, 2.0, 12.22], [0.71, 3.7, 12.84], [-8.57, 12.6, 12.88], [-5.92, 13.22, 13.94], [3.39, 4.55, 14.29], [0.97, 5.18, 15.35], [1.83, 2.52, 15.39], [0.0, 1.33, 16.01], [2.53, 4.22, 16.01], [-6.89, 11.7, 16.63], [-6.04, 14.82, 16.67], [1.68, 3.89, 17.73], [0.86, 1.0, 18.08], [-6.63, 13.18, 19.13], [-5.78, 16.29, 19.17], [2.51, 3.56, 19.76], [-0.0, 0.66, 19.79], [0.73, 2.34, 20.41], [1.51, 5.49, 20.57], [-5.8, 11.81, 21.51], [-6.7, 14.61, 21.71], [1.22, 3.71, 23.07], [-8.08, 12.49, 22.96], [-9.97, 11.51, 23.52], [-7.31, 14.19, 23.49], [3.52, 4.38, 23.94], [-5.67, 13.26, 23.88], [-7.86, 13.72, 25.34], [3.46, 6.0, 6.7], [1.07, 6.59, 7.77], [-3.18, 3.91, 7.72], [0.14, 8.46, 8.49], [-2.44, 5.6, 8.36], [3.35, 7.29, 9.01], [-0.89, 4.61, 8.94], [-3.29, 5.18, 10.1], [0.89, 8.1, 10.52], [-1.55, 2.97, 11.56], [4.36, 6.08, 11.6], [-2.53, 4.89, 12.22], [0.0, 7.78, 12.22], [0.71, 9.48, 12.84], [1.56, 6.82, 12.88], [-0.86, 1.67, 13.94], [-1.68, 4.55, 14.29], [-4.1, 5.18, 15.35], [1.83, 8.29, 15.39], [0.0, 7.11, 16.01], [-2.53, 4.22, 16.01], [3.24, 5.93, 16.63], [-0.97, 3.27, 16.67], [-3.39, 3.89, 17.73], [0.86, 6.78, 18.08], [3.5, 7.4, 19.13], [-0.71, 4.74, 19.17], [-2.49, 3.53, 19.87], [-0.01, 6.45, 19.79], [0.67, 8.14, 20.45], [-3.53, 5.48, 20.64], [4.25, 6.07, 21.51], [-1.7, 3.31, 21.85], [-3.6, 4.04, 23.67], [2.38, 6.96, 23.6], [0.43, 5.86, 23.29], [-1.98, 2.97, 24.04], [-1.13, 4.71, 24.38], [-0.36, 1.93, 24.37], [-0.27, 2.6, 27.15], [-0.24, 3.4, 46.11], [0.52, 5.97, 46.86], [1.79, 6.21, 44.51], [2.61, 8.75, 44.47], [-0.67, 3.27, 42.27], [0.35, 5.87, 42.26], [1.84, 6.2, 40.06], [2.66, 8.74, 40.06], [-0.67, 3.27, 37.86], [0.35, 5.87, 37.86], [1.84, 6.2, 35.66], [2.66, 8.74, 35.66], [-0.67, 3.27, 33.46], [0.35, 5.87, 33.45], [1.84, 6.23, 31.25], [2.68, 8.77, 31.13], [-0.19, 3.28, 29.29], [0.33, 6.0, 29.01], [2.4, 6.2, 27.34], [2.77, 8.78, 26.64], [-4.04, 16.4, 46.11], [-8.34, 13.19, 46.86], [-7.07, 13.44, 44.51], [3.88, 4.42, 44.47], [-4.47, 16.27, 42.27], [-8.52, 13.1, 42.26], [-7.02, 13.42, 40.06], [3.92, 4.4, 40.06], [-4.47, 16.27, 37.86], [-8.52, 13.1, 37.86], [-7.02, 13.42, 35.66], [3.92, 4.4, 35.66], [-4.47, 16.27, 33.46], [-8.52, 13.1, 33.45], [-6.91, 13.43, 31.37], [3.94, 4.45, 31.28], [-4.39, 16.31, 29.14], [-8.22, 13.05, 29.14], [-6.62, 13.6, 27.03], [-5.79, 16.12, 26.74], [-2.77, 12.07, 46.11], [-7.08, 8.86, 46.86], [-5.81, 9.1, 44.51], [-4.99, 11.64, 44.47], [-3.21, 11.93, 42.27], [-7.25, 8.76, 42.26], [-5.76, 9.09, 40.06], [-4.94, 11.63, 40.06], [-3.21, 11.93, 37.86], [-7.25, 8.76, 37.86], [-5.76, 9.09, 35.66], [-4.94, 11.63, 35.66], [-3.21, 11.93, 33.46], [-7.25, 8.76, 33.45], [-5.76, 9.06, 31.27], [-4.95, 11.61, 31.3], [-3.49, 12.01, 28.93], [-7.26, 8.73, 29.11], [-5.57, 9.22, 27.08], [-4.8, 11.71, 26.47], [-1.5, 7.73, 46.11], [-0.74, 10.3, 46.86], [0.53, 10.55, 44.51], [-3.73, 7.31, 44.47], [-1.94, 7.6, 42.27], [-0.92, 10.21, 42.26], [0.58, 10.53, 40.06], [-3.68, 7.29, 40.06], [-1.94, 7.6, 37.86], [-0.92, 10.21, 37.86], [0.58, 10.53, 35.66], [-3.68, 7.29, 35.66], [-1.94, 7.6, 33.46], [-0.92, 10.21, 33.45], [0.5, 10.54, 31.21], [-3.68, 7.27, 31.23], [-2.16, 7.53, 28.84], [-1.32, 10.19, 29.25], [-0.07, 10.88, 27.06], [-3.73, 7.28, 26.51]], "largest_force_eV_per_A": 0.071}, "notes_on_the_results": {"warnings": ["r²SCAN inverts InGaSb₂'s bands, at least with spin–orbit coupling, so its shifts are those of its p and s levels at Γ, which were told apart once beforehand. Its edges are less sure for that.", "The joined cell has rearranged, moving an atom of F in CaPtF₆ by 4.4 Å, and another search could end elsewhere.", "The crystals have begun to react or mix, and the values include that. These atoms have lost at least half of their shortest bonds to their own crystal, and are bonded to the other: 1 F of CaPtF₆ (from Pt to Ga) and 1 F of CaPtF₆ (from Pt to Sb)."]}, "run_times": ["structure search with the learned potential PET-MAD and D3 (240 atoms): 1,075 s on 16 vCPUs (AMD EPYC).", "r²SCAN+rVV10 potentials and edges of a bulk crystal in our DFT code, 2 runs (4 to 8 atoms): 4 to 10 s each on 16 vCPUs (AMD EPYC, Intel Xeon).", "HSE06 band edges of a bulk crystal in our DFT code, 2 runs (4 to 8 atoms): 6 to 7 s each on 16 vCPUs (AMD EPYC).", "r²SCAN+rVV10 relaxation of a slab in our DFT code, 6 runs (80 to 240 atoms): 120 to 3,947 s each on 16 vCPUs (AMD EPYC, Intel Xeon).", "r²SCAN+rVV10 single point of a slab in our DFT code, 2 runs (240 atoms): 218 to 288 s each on 60 vCPUs (AMD EPYC).", "r²SCAN+rVV10 single point of a slab in our DFT code, 3 runs (80 to 160 atoms): 114 to 201 s each on 16 vCPUs (AMD EPYC, Intel Xeon)."]}